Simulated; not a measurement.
{"series": "Reactions with BCl3 in the gas: exchange of ligands, by its B–Cl, at a precursor's acac", "what_changes": "the precursor, which may be a fragment of one or the product of its earlier exchanges, and may never have been made", "about": "These values are gathered from the members' own records, and the series may have further members that aren't given here. A pair of members is compared in the methods that have both. The methods disagree on it if two put it in opposite orders, each by more than any stated margin, and it's otherwise too close to tell if one is within that margin. Signs are counted likewise. A percentage is null where the mean size is within the margin. Agreement between methods doesn't show that they're right.", "quantities": [{"quantity": "the reaction's enthalpy at 298 K, in kJ/mol", "methods_and_checks": ["Single points in def2-TZVPD in PySCF, on ωB97X-D3(BJ) structures (or in a few cases ωB97X-V's) that the learned potential OrbMol-v2 proposed, with harmonic thermal terms. Each is one reaction of free molecules in the gas, which was listed by rule, and the pair may react faster in another way. Against measurements on small molecules, ωB97M-V missed three of our five marks. Its reaction enthalpies are off by 7 kJ/mol on average (8%) in 27 cases with no transition metal, which passed, and by 20 (24%) in 14 with one, which missed. Its 16 rates of abstraction are off threefold on average, which passed. Its 12 other rates are off twentyfold, and their changes between like cases by 106%, which missed. The worst are its only two of transition metals: Ti(NMe2)4 with NH3 is ten million times too slow, for no known reason, and Fe(CO)4 with H2, which changes spin, 20,000 times too fast. Its 20 activation energies are off by 7 kJ/mol (42%), which missed. In that order CCSD(T), which lacks that Ti case, is off by 6%, 16%, elevenfold, eightfold and 21%. Four more cases have no calculated rate. Nearly all the rates are of silanes and germanes, and none is of Mo, W, Ru, Rh or Ir, nor of an exchange between centres, a silylation, an addition to an oxo or a transfer of O."], "members": [{"member": "Co(acac)2 + BCl3 → Co(acac)Cl + BCl2OC(CH3)(CHC(CH3)(O)) (acac is acetylacetonate, C5H7O2) (Co(acac)2 as a quartet) (Co(acac)Cl as a quartet)", "note": "Its own record has doubts.", "ωB97M-V": -62.7, "PW6B95-D3(BJ)": -57.3, "PBE0-D3(BJ)": -59.3, "r²SCAN-D4": -56.7}, {"member": "Cu(acac)2 + BCl3 → Cu(acac)Cl + BCl2OC(CH3)(CHC(CH3)(O)) (acac is acetylacetonate, C5H7O2)", "ωB97M-V": -79.1, "PW6B95-D3(BJ)": -77.5, "PBE0-D3(BJ)": -80.3, "r²SCAN-D4": -74.6}, {"member": "Ir(acac)(CO)2 + BCl3 → IrCl(CO)2 + BCl2OC(CH3)(CHC(CH3)(O)) (acac is acetylacetonate, C5H7O2)", "note": "Its own record has doubts.", "ωB97M-V": -10.1, "PW6B95-D3(BJ)": -10.9, "PBE0-D3(BJ)": -13.0, "r²SCAN-D4": -7.5}, {"member": "Ir(acac)(cod) + BCl3 → Ir(cod)Cl + BCl2OC(CH3)(CHC(CH3)(O)) (acac is acetylacetonate, C5H7O2) (cod is 1,5-cyclooctadiene, C8H12)", "note": "Its own record has doubts.", "ωB97M-V": -27.2, "PW6B95-D3(BJ)": -32.3, "PBE0-D3(BJ)": -33.0, "r²SCAN-D4": -23.5}, {"member": "MoO2(acac)2 + BCl3 → MoO2(acac)Cl + BCl2OC(CH3)(CHC(CH3)(O)) (acac is acetylacetonate, C5H7O2)", "note": "Its own record has doubts.", "ωB97M-V": -80.8, "PW6B95-D3(BJ)": -81.7, "PBE0-D3(BJ)": -87.2, "r²SCAN-D4": -77.3}, {"member": "Ni(acac)2 + BCl3 → Ni(acac)Cl + BCl2OC(CH3)(CHC(CH3)(O)) (acac is acetylacetonate, C5H7O2) (Ni(acac)2 as a triplet) (Ni(acac)Cl as a triplet)", "note": "Its own record has doubts.", "ωB97M-V": -69.5, "PW6B95-D3(BJ)": -66.6, "PBE0-D3(BJ)": -68.1, "r²SCAN-D4": -61.4}, {"member": "Pt(acac)2 + BCl3 → Pt(acac)Cl + BCl2OC(CH3)(CHC(CH3)(O)) (acac is acetylacetonate, C5H7O2)", "note": "Its own record has doubts.", "ωB97M-V": 8.5, "PW6B95-D3(BJ)": 16.4, "PBE0-D3(BJ)": 18.6, "r²SCAN-D4": 40.2}, {"member": "Rh(acac)(cod) + BCl3 → Rh(cod)Cl + BCl2OC(CH3)(CHC(CH3)(O)) (acac is acetylacetonate, C5H7O2) (cod is 1,5-cyclooctadiene, C8H12)", "note": "Its own record has doubts.", "ωB97M-V": -45.0, "PW6B95-D3(BJ)": -48.7, "PBE0-D3(BJ)": -50.4, "r²SCAN-D4": -37.6}, {"member": "Ru(acac)2(CO)2 + BCl3 → Ru(acac)Cl(CO)2 + BCl2OC(CH3)(CHC(CH3)(O)) (acac is acetylacetonate, C5H7O2)", "note": "Its own record has doubts.", "ωB97M-V": -28.5, "PW6B95-D3(BJ)": -34.7, "PBE0-D3(BJ)": -38.8, "r²SCAN-D4": -21.2}], "agreement": {"margin": 4.0, "all methods": {"on_each_member's_sign": {"agree": 9, "disagree": 0}, "on_each_pair's_order": {"agree": 34, "disagree": 0, "too_close_to_tell": 2}}, "PW6B95-D3(BJ) against ωB97M-V": {"on_each_member's_sign": {"agree": 9, "disagree": 0}, "on_each_pair's_order": {"agree": 34, "disagree": 0, "too_close_to_tell": 2}, "mean_difference": 0.122, "mean_absolute_difference_as_percent_of_the_mean_size": 8.4, "mean_absolute_difference_in_changes_between_members_as_percent_of_their_mean_size": 15.2}, "PBE0-D3(BJ) against ωB97M-V": {"on_each_member's_sign": {"agree": 9, "disagree": 0}, "on_each_pair's_order": {"agree": 34, "disagree": 0, "too_close_to_tell": 2}, "mean_difference": -1.9, "mean_absolute_difference_as_percent_of_the_mean_size": 11.4, "mean_absolute_difference_in_changes_between_members_as_percent_of_their_mean_size": 19.0}, "r²SCAN-D4 against ωB97M-V": {"on_each_member's_sign": {"agree": 9, "disagree": 0}, "on_each_pair's_order": {"agree": 34, "disagree": 0, "too_close_to_tell": 2}, "mean_difference": 8.31, "mean_absolute_difference_as_percent_of_the_mean_size": 18.2, "mean_absolute_difference_in_changes_between_members_as_percent_of_their_mean_size": 20.6}}}, {"quantity": "the enthalpy of the fastest path's highest saddle over the free reactants at 298 K, in kJ/mol", "methods_and_checks": ["Single points in def2-TZVPD in PySCF, on ωB97X-D3(BJ) structures (or in a few cases ωB97X-V's) that the learned potential OrbMol-v2 proposed, with harmonic thermal terms. Each is one reaction of free molecules in the gas, which was listed by rule, and the pair may react faster in another way. Against measurements on small molecules, ωB97M-V missed three of our five marks. Its reaction enthalpies are off by 7 kJ/mol on average (8%) in 27 cases with no transition metal, which passed, and by 20 (24%) in 14 with one, which missed. Its 16 rates of abstraction are off threefold on average, which passed. Its 12 other rates are off twentyfold, and their changes between like cases by 106%, which missed. The worst are its only two of transition metals: Ti(NMe2)4 with NH3 is ten million times too slow, for no known reason, and Fe(CO)4 with H2, which changes spin, 20,000 times too fast. Its 20 activation energies are off by 7 kJ/mol (42%), which missed. In that order CCSD(T), which lacks that Ti case, is off by 6%, 16%, elevenfold, eightfold and 21%. Four more cases have no calculated rate. Nearly all the rates are of silanes and germanes, and none is of Mo, W, Ru, Rh or Ir, nor of an exchange between centres, a silylation, an addition to an oxo or a transfer of O."], "members": [{"member": "Co(acac)2 + BCl3 → Co(acac)Cl + BCl2OC(CH3)(CHC(CH3)(O)) (acac is acetylacetonate, C5H7O2) (Co(acac)2 as a quartet) (Co(acac)Cl as a quartet)", "note": "Its own record has doubts.", "ωB97M-V": -30.6, "PW6B95-D3(BJ)": -26.8, "PBE0-D3(BJ)": -24.6, "r²SCAN-D4": -26.1}, {"member": "Ir(acac)(CO)2 + BCl3 → IrCl(CO)2 + BCl2OC(CH3)(CHC(CH3)(O)) (acac is acetylacetonate, C5H7O2)", "note": "Its own record has doubts.", "ωB97M-V": -12.1, "PW6B95-D3(BJ)": 1.1, "PBE0-D3(BJ)": -1.0, "r²SCAN-D4": 6.3}, {"member": "Ir(acac)(cod) + BCl3 → Ir(cod)Cl + BCl2OC(CH3)(CHC(CH3)(O)) (acac is acetylacetonate, C5H7O2) (cod is 1,5-cyclooctadiene, C8H12)", "note": "Its own record has doubts.", "ωB97M-V": -6.5, "PW6B95-D3(BJ)": 1.1, "PBE0-D3(BJ)": 1.0, "r²SCAN-D4": 2.8}, {"member": "MoO2(acac)2 + BCl3 → MoO2(acac)Cl + BCl2OC(CH3)(CHC(CH3)(O)) (acac is acetylacetonate, C5H7O2)", "note": "Its own record has doubts.", "ωB97M-V": 18.8, "PW6B95-D3(BJ)": 23.8, "PBE0-D3(BJ)": 25.2, "r²SCAN-D4": 30.5}, {"member": "Pt(acac)2 + BCl3 → Pt(acac)Cl + BCl2OC(CH3)(CHC(CH3)(O)) (acac is acetylacetonate, C5H7O2)", "note": "Its own record has doubts.", "ωB97M-V": 19.3, "PW6B95-D3(BJ)": 30.0, "PBE0-D3(BJ)": 30.4, "r²SCAN-D4": 36.9}, {"member": "Rh(acac)(cod) + BCl3 → Rh(cod)Cl + BCl2OC(CH3)(CHC(CH3)(O)) (acac is acetylacetonate, C5H7O2) (cod is 1,5-cyclooctadiene, C8H12)", "note": "Its own record has doubts.", "ωB97M-V": -15.5, "PW6B95-D3(BJ)": -7.9, "PBE0-D3(BJ)": -7.8, "r²SCAN-D4": -6.2}, {"member": "Ru(acac)2(CO)2 + BCl3 → Ru(acac)Cl(CO)2 + BCl2OC(CH3)(CHC(CH3)(O)) (acac is acetylacetonate, C5H7O2)", "note": "Its own record has doubts.", "ωB97M-V": -22.2, "PW6B95-D3(BJ)": -19.0, "PBE0-D3(BJ)": -17.0, "r²SCAN-D4": -3.6}], "agreement": {"margin": 4.0, "all methods": {"on_each_member's_sign": {"agree": 4, "disagree": 1, "too_close_to_tell": 2}, "on_each_pair's_order": {"agree": 17, "disagree": 0, "too_close_to_tell": 4}}, "PW6B95-D3(BJ) against ωB97M-V": {"on_each_member's_sign": {"agree": 5, "disagree": 0, "too_close_to_tell": 2}, "on_each_pair's_order": {"agree": 18, "disagree": 0, "too_close_to_tell": 3}, "mean_difference": 7.3, "mean_absolute_difference_as_percent_of_the_mean_size": 40.9, "mean_absolute_difference_in_changes_between_members_as_percent_of_their_mean_size": 19.3}, "PBE0-D3(BJ) against ωB97M-V": {"on_each_member's_sign": {"agree": 5, "disagree": 0, "too_close_to_tell": 2}, "on_each_pair's_order": {"agree": 18, "disagree": 0, "too_close_to_tell": 3}, "mean_difference": 7.86, "mean_absolute_difference_as_percent_of_the_mean_size": 44.0, "mean_absolute_difference_in_changes_between_members_as_percent_of_their_mean_size": 12.1}, "r²SCAN-D4 against ωB97M-V": {"on_each_member's_sign": {"agree": 4, "disagree": 1, "too_close_to_tell": 2}, "on_each_pair's_order": {"agree": 17, "disagree": 0, "too_close_to_tell": 4}, "mean_difference": 12.8, "mean_absolute_difference_as_percent_of_the_mean_size": 71.5, "mean_absolute_difference_in_changes_between_members_as_percent_of_their_mean_size": 28.6}}}]}